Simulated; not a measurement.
{"material": "Pnnm CuSe₂(001) on Cmcm InVO₄(011)", "family": "metals on semiconductors and insulators", "design": {"substrate": "InVO4", "film": "CuSe2", "fit": 1}, "method": "One abrupt interface between two stoichiometric slabs in vacuum, at 0 K, with the film strained to the substrate. Indices are on the axes of each space group's standard setting. Each crystal was relaxed beforehand in r²SCAN+rVV10 in VASP. The learned potential PET-MAD ranked its faces and endings, and with D3 chose the arrangement, and but for magnetic metals and some other magnets set the film's thinning and inner displacements and each slab's far face, which DFT holds as they are. r²SCAN+rVV10 in our DFT code (PAW, 480 eV, dipole correction) relaxed up to 6 Å on each side of the interface, and the same atoms of each slab alone, for up to three pairs of endings. The values are those of the pair with the highest work of separation less the cost of its two cuts, which is the potential's less what the bare slabs gain in DFT. Band edges are those of the unstrained bulk crystals in HSE06, plus any spin–orbit shift from r²SCAN in VASP, lined up by the atoms' potentials in each slab's middle, and followed to the interface along any field there.", "check_against_measurements": {"summary": "The barriers were compared with published measurements on 249 pairs, whatever face was measured and with a pair's two barriers related by its measured gap, and were 0.45 eV off for electrons and 0.53 for holes (root mean square), with the largest misses on wide gaps. Their differences between two substrates under one metal beat predicting none, though for electrons only narrowly without the gaps of over 5 eV, but those between two metals on one substrate didn't: they were 0.44 eV off against 0.38, though 70% of those measured at 0.2 eV or more had the right sign. The works were compared with those of 62 pairs, mostly from liquid drops on ceramics or glass and then raised by 28% (the median by which the solid metals' calculated surface energies exceed their liquids' measured surface tensions), and were 0.76 J/m² too high on average, most of all on nitrides, SiC and diamond, and their differences were worse than predicting none (1.04 against 0.54 J/m²). The dipole is unchecked. Where two metals' barriers were calculated to differ by 0.65 eV or more, the measured difference was typically a third of that, so a ranking of metals is the calculation's, and may not hold in real contacts. The 25 electron barriers that were calculated at 0.6 eV or less, with 1.5 eV or more for holes, were 0.5 eV too low on average. About a fifth of the library was added after this comparison: most of its magnets, ordered alloys and semimetals, every crystal of over 24 atoms, and those with Pr, Nd or a noble gas. Eleven electron barriers with those metals, seven of them Cr's, were then 0.77 eV off, or 0.43 without Cr on BN, which was 2.2 eV too low. Three more were stopped unfinished.", "properties": {"electron barrier": {"bar": "missed, with an error in a change of substrate of 0.63 eV, against a bar of 0.40 and 1.31 for predicting no change", "least_change_taken_as_resolved": "0.65 eV"}, "hole barrier": {"bar": "missed, with an error in a change of substrate of 0.80 eV, against a bar of 0.40 and 1.71 for predicting no change", "least_change_taken_as_resolved": "0.8 eV"}}, "failed": {"a barrier's change between two metals on one substrate": "an error of 0.44 eV, against a bar of 0.40 and 0.38 for predicting no change", "work of separation": "an error in a change of 1.04 J/m², against a bar of 0.45 and 0.54 for predicting no change"}}, "known_limit": "Against measurements of liquid metals on crystals with a gap, this method's works of separation did worse than predicting no change. They are those of ideal, clean faces, and can be many times the measured ones, above all on diamond, SiC and nitrides.", "warnings": ["Nothing tests how far the two crystals would react in time, or whether this interface could be grown. Other faces, endings or oxygen contents can give very different values."], "caution": "Some of these results are doubtful; see the notes after them.", "substrate": {"formula": "InVO4", "space_group": "Cmcm", "lattice_lengths_A": [5.751, 8.446, 6.621], "face": "(011)", "cells_in_the_ending": 1, "outer_planes_before_relaxing": "O₄, V at 0.6 Å, In₂ at 1.2 Å, V at 1.8 Å (the cut goes through a plane of O₆, and leaves it partly filled, with O₄)", "on_the_relaxed_bare_face": "each element's outermost atom lies at a depth of 0.0 Å for O, 0.6 Å for V and 1.3 Å for In", "hse06_gap_eV": 4.65, "r2scan_rvv10_gap_without_spin_orbit_coupling_eV": 3.53, "spin_orbit_coupling_included": true, "bare_ionisation_energy_eV": 9.04, "bare_electron_affinity_eV": 4.39}, "film": {"formula": "CuSe2", "space_group": "Pnnm", "lattice_lengths_A": [5.006, 6.195, 3.737], "face": "(001)", "cells_in_the_ending": 1, "outer_planes_before_relaxing": "CuSe₂, CuSe₂ at 1.9 Å", "on_the_relaxed_bare_face": "each element's outermost atom lies at a depth of 0.0 Å for Se and 0.4 Å for Cu", "note": "The lattice lengths are the unstrained crystal's, and the bare levels the strained film's.", "bare_work_function_eV": 5.24}, "fit": "4 cells of CuSe₂(001) on 2 of InVO₄(011), with [2-10] along [100], in 123.4 Å² and 252 atoms; the film is strained by +3.4% and −3.8% in the plane and +0.6% along its normal", "values": {"electron_barrier_eV": 1.44, "hole_barrier_eV": 3.21, "work_of_separation_J_per_m2": 0.55, "shortest_distance_across_A": 1.97, "interface_dipole_eV": -0.59}, "standard_errors": {}, "definitions": {"electron_barrier_eV": "The substrate's conduction edge less the Fermi level.", "hole_barrier_eV": "The Fermi level less the substrate's valence edge.", "work_of_separation_J_per_m2": "The energy to part the interface into two relaxed slabs, with the film still strained.", "shortest_distance_across_A": "The shortest distance between an atom of the substrate and one of the film.", "interface_dipole_eV": "How far joining raises the film's levels against the substrate's, from where a common vacuum level puts them."}, "search": ["the learned potential PET-MAD, with D3's dispersion, relaxed 32 placings, and has a work of separation of 0.50 J/m² for this one", "InVO₄ ends, before relaxing and in one cell of its face, in O₄, V at 0.6 Å, In₂ at 1.2 Å, V at 1.8 Å (the cut goes through a plane of O₆, and leaves it partly filled, with O₄)", "CuSe₂ ends, before relaxing and in one cell of its face, in CuSe₂, CuSe₂ at 1.9 Å"], "other_endings": [], "bonding": "shortest distance across 1.97 Å (Cu–O, the film's atom first); contacts within 1.17 times their covalent radii and 0.7 Å of both atoms' shortest: Cu–O 3.2 per nm² at 1.97–2.22 Å, Se–In 1.6 per nm² at 2.64 Å", "structure": {"cell_A": [[-11.502, 0.0, 0.0], [-5.751, -10.732, 0.0], [0.0, 0.0, 44.8]], "symbols": "O O O O V In In V O O O O O O O O V In In V O O O O O O O O V In In V O O O O O O O O V In In V O O O O O O O O V In In V O O O O O O O O V In In V O O O O O O O O V In In V O O O O O O O O V In In V O O O O O O O O V In In V O O O O O O O O V In In V O O O O O O O O V In In V O O O O O O O O V In In V O O O O O O O O V In In V O O O O O O O O V In In V O O O O Cu Se Se Cu Se Se Cu Se Se Cu Se Se Cu Se Se Cu Se Se Cu Se Se Cu Se Se Cu Se Se Cu Se Se Cu Se Se Cu Se Se Cu Se Se Cu Se Se Cu Se Se Cu Se Se Cu Se Se Cu Se Se Cu Se Se Cu Se Se Cu Se Se Cu Se Se Cu Se Se Cu Se Se Cu Se Se Cu Se Se Cu Se Se Cu Se Se", "substrate_atoms": 168, "positions_from_the_learned_potential_A": [[-7.14, -7.96, 6.97], [-10.12, -7.95, 6.97], [-11.5, -10.49, 6.88], [-11.51, -5.29, 6.8], [-11.5, -8.8, 7.47], [-8.63, -7.05, 8.07], [-11.5, -1.29, 8.13], [-11.5, -4.95, 8.34], [-11.5, -8.81, 9.15], [-11.51, -3.23, 8.52], [-9.99, -5.63, 9.05], [-7.27, -5.64, 9.05], [-10.09, -0.59, 9.57], [-7.16, -0.59, 9.56], [-8.63, -2.95, 9.6], [-8.63, -8.46, 9.66], [-8.63, -1.38, 10.15], [-11.5, -10.15, 10.74], [-8.63, -4.83, 10.58], [-8.63, -8.26, 11.29], [-8.63, -1.31, 11.8], [-8.63, -6.65, 11.67], [-7.16, -9.02, 11.92], [-10.1, -9.02, 11.92], [-7.23, -3.99, 12.08], [-10.02, -3.98, 12.08], [-11.5, -6.32, 12.23], [-11.5, -0.95, 12.23], [-11.5, -4.74, 12.72], [-8.63, -2.8, 13.3], [-11.5, -8.17, 13.3], [-11.5, -0.87, 13.89], [-11.5, -4.64, 14.38], [-11.5, -10.01, 14.38], [-10.03, -1.64, 14.49], [-7.23, -1.64, 14.49], [-10.1, -7.29, 14.72], [-7.15, -7.29, 14.72], [-8.63, -9.65, 14.83], [-8.63, -4.29, 14.83], [-8.63, -8.06, 15.32], [-11.5, -6.13, 15.91], [-8.63, -0.76, 15.91], [-8.63, -4.19, 16.49], [-8.63, -7.96, 16.99], [-8.63, -2.6, 16.99], [-7.15, -4.96, 17.1], [-10.1, -4.96, 17.1], [-7.23, -10.62, 17.32], [-10.03, -10.62, 17.32], [-11.5, -2.25, 17.43], [-11.5, -7.62, 17.43], [-11.5, -0.65, 17.93], [-8.63, -9.45, 18.51], [-11.5, -4.08, 18.51], [-11.5, -7.51, 19.1], [-11.49, -0.52, 19.59], [-11.49, -5.93, 19.59], [-10.02, -8.29, 19.72], [-7.24, -8.27, 19.72], [-10.11, -3.18, 19.89], [-7.15, -3.2, 19.9], [-8.66, -5.55, 20.16], [-8.6, -0.18, 20.06], [-8.64, -3.93, 20.51], [-11.5, -1.99, 21.09], [-8.65, -7.44, 21.15], [-8.58, -0.1, 21.7], [-8.68, -3.7, 22.16], [-8.67, -9.26, 22.27], [-7.1, -0.87, 22.28], [-10.05, -0.88, 22.31], [-7.32, -6.54, 22.61], [-10.06, -6.67, 22.67], [-11.57, -9.04, 22.76], [-11.6, -3.45, 22.58], [-11.53, -7.46, 23.33], [-8.77, -5.22, 23.58], [-5.65, -0.17, 23.73], [-11.59, -3.41, 24.24], [-11.39, -7.63, 24.96], [-11.34, -1.83, 24.85], [-10.34, -4.48, 24.72], [-7.22, -4.56, 24.75], [-12.89, -7.96, 6.97], [-4.37, -7.95, 6.97], [-5.75, -10.49, 6.88], [-5.75, -5.29, 6.8], [-5.75, -8.8, 7.47], [-14.38, -7.05, 8.07], [-5.75, -1.29, 8.13], [-5.75, -4.95, 8.34], [-5.75, -8.81, 9.15], [-5.76, -3.23, 8.52], [-4.23, -5.63, 9.05], [-13.02, -5.64, 9.05], [-4.34, -0.59, 9.57], [-1.41, -0.59, 9.56], [-2.88, -2.95, 9.6], [-14.38, -8.46, 9.66], [-2.88, -1.38, 10.15], [-5.75, -10.15, 10.74], [-2.88, -4.83, 10.58], [-14.38, -8.26, 11.29], [-2.87, -1.31, 11.8], [-14.38, -6.65, 11.67], [-12.91, -9.02, 11.92], [-15.85, -9.02, 11.92], [-12.98, -3.99, 12.08], [-4.27, -3.98, 12.08], [-5.75, -6.32, 12.23], [-5.75, -0.95, 12.23], [-5.75, -4.74, 12.72], [-2.88, -2.8, 13.3], [-5.75, -8.17, 13.3], [-5.75, -0.87, 13.89], [-5.75, -4.64, 14.38], [-5.75, -10.01, 14.38], [-4.28, -1.64, 14.49], [-1.48, -1.64, 14.49], [-4.35, -7.29, 14.72], [-12.9, -7.29, 14.72], [-14.38, -9.65, 14.83], [-2.88, -4.29, 14.83], [-14.38, -8.06, 15.32], [-5.75, -6.13, 15.91], [-2.88, -0.76, 15.91], [-2.88, -4.19, 16.49], [-14.38, -7.96, 16.99], [-2.88, -2.6, 16.99], [-12.9, -4.96, 17.1], [-4.35, -4.96, 17.1], [-12.98, -10.62, 17.32], [-15.78, -10.62, 17.32], [-5.75, -2.25, 17.43], [-5.75, -7.62, 17.43], [-5.75, -0.65, 17.93], [-14.38, -9.45, 18.51], [-5.75, -4.08, 18.51], [-5.75, -7.51, 19.1], [-5.73, -0.58, 19.59], [-5.75, -5.93, 19.59], [-15.77, -8.27, 19.73], [-12.98, -8.26, 19.73], [-4.34, -3.23, 19.89], [-12.9, -3.19, 19.9], [-14.32, -5.58, 20.14], [-2.82, -0.17, 20.11], [-2.86, -3.96, 20.51], [-5.72, -2.09, 21.1], [-14.37, -7.42, 21.19], [-2.83, -0.1, 21.76], [-2.88, -3.76, 22.15], [-14.38, -9.26, 22.25], [-1.31, -0.78, 22.38], [-4.28, -0.97, 22.33], [-13.05, -6.62, 22.87], [-4.27, -6.52, 22.6], [-5.83, -8.83, 23.02], [-5.75, -3.65, 22.54], [-5.79, -7.17, 23.28], [-2.96, -5.18, 23.69], [-11.34, -0.03, 23.79], [-5.87, -3.62, 24.22], [-5.73, -6.81, 24.88], [-6.14, -2.02, 24.66], [-4.37, -4.22, 24.92], [-13.15, -3.96, 24.85], [-2.37, -3.19, 37.55], [-6.38, -8.27, 38.0], [-2.68, -0.78, 38.0], [-7.4, -9.89, 36.23], [-9.23, -8.34, 36.01], [-11.33, -0.72, 36.01], [-2.37, -3.18, 34.2], [-6.39, -8.41, 34.21], [-2.67, -0.64, 34.21], [-7.4, -9.9, 32.33], [-9.3, -8.3, 32.33], [-11.25, -0.75, 32.33], [-2.4, -3.17, 30.39], [-6.4, -8.4, 30.5], [-2.66, -0.63, 30.41], [-7.52, -10.06, 28.51], [-9.27, -8.33, 28.52], [-11.38, -0.81, 28.74], [-2.84, -3.41, 26.4], [-6.61, -8.9, 26.63], [-2.77, -0.89, 26.24], [-9.56, -0.5, 37.55], [-13.57, -5.59, 38.0], [-15.62, -8.83, 38.0], [-14.59, -7.21, 36.23], [-4.92, -5.65, 36.01], [-12.76, -8.77, 36.01], [-9.56, -0.5, 34.2], [-13.58, -5.73, 34.21], [-15.61, -8.69, 34.21], [-14.59, -7.21, 32.33], [-4.99, -5.62, 32.33], [-12.69, -8.8, 32.33], [-9.51, -0.5, 30.44], [-13.54, -5.66, 30.6], [-15.6, -8.69, 30.43], [-14.55, -7.12, 28.82], [-4.99, -5.71, 28.55], [-12.75, -8.74, 28.5], [-9.63, -0.72, 27.13], [-13.69, -5.88, 26.93], [-15.93, -9.56, 25.9], [-11.0, -8.55, 37.55], [-9.25, -2.9, 38.0], [-11.3, -6.15, 38.0], [-10.28, -4.53, 36.23], [-12.11, -2.97, 36.01], [-8.45, -6.09, 36.01], [-11.0, -8.55, 34.2], [-9.27, -3.04, 34.21], [-11.29, -6.01, 34.21], [-10.28, -4.53, 32.33], [-12.17, -2.94, 32.33], [-8.38, -6.12, 32.33], [-11.03, -8.53, 30.4], [-9.28, -3.05, 30.51], [-11.25, -6.01, 30.52], [-10.32, -4.44, 28.7], [-12.26, -2.96, 28.56], [-8.27, -6.17, 28.34], [-10.88, -8.29, 26.75], [-9.17, -2.98, 26.99], [-11.41, -5.95, 27.13], [-6.69, -5.87, 37.55], [-4.94, -0.22, 38.0], [-6.99, -3.47, 38.0], [-5.97, -1.84, 36.23], [-7.8, -0.29, 36.01], [-4.14, -3.4, 36.01], [-6.68, -5.87, 34.2], [-4.95, -0.36, 34.21], [-6.98, -3.32, 34.21], [-5.97, -1.85, 32.33], [-7.86, -0.26, 32.33], [-4.07, -3.43, 32.33], [-6.71, -5.94, 30.39], [-4.98, -0.34, 30.44], [-7.01, -3.43, 30.57], [-5.96, -1.85, 28.83], [-7.78, -0.23, 28.57], [-4.07, -3.42, 28.45], [-6.4, -6.5, 26.71], [-10.65, -10.64, 26.25], [-6.99, -3.4, 27.37]], "relaxed_positions_A": [[-7.14, -7.96, 6.97], [-10.12, -7.95, 6.97], [-11.5, -10.49, 6.88], [-11.51, -5.29, 6.8], [-11.5, -8.8, 7.47], [-8.63, -7.05, 8.07], [-11.5, -1.29, 8.13], [-11.5, -4.95, 8.34], [-11.5, -8.81, 9.15], [-11.51, -3.23, 8.52], [-9.99, -5.63, 9.05], [-7.27, -5.64, 9.05], [-10.09, -0.59, 9.57], [-7.16, -0.59, 9.56], [-8.63, -2.95, 9.6], [-8.63, -8.46, 9.66], [-8.63, -1.38, 10.15], [-11.5, -10.15, 10.74], [-8.63, -4.83, 10.58], [-8.63, -8.26, 11.29], [-8.63, -1.31, 11.8], [-8.63, -6.65, 11.67], [-7.16, -9.02, 11.92], [-10.1, -9.02, 11.92], [-7.23, -3.99, 12.08], [-10.02, -3.98, 12.08], [-11.5, -6.32, 12.23], [-11.5, -0.95, 12.23], [-11.5, -4.74, 12.72], [-8.63, -2.8, 13.3], [-11.5, -8.17, 13.3], [-11.5, -0.87, 13.89], [-11.5, -4.64, 14.38], [-11.5, -10.01, 14.38], [-10.03, -1.64, 14.49], [-7.23, -1.64, 14.49], [-10.1, -7.29, 14.72], [-7.15, -7.29, 14.72], [-8.63, -9.65, 14.83], [-8.63, -4.29, 14.83], [-8.63, -8.06, 15.32], [-11.5, -6.13, 15.91], [-8.63, -0.76, 15.91], [-8.63, -4.19, 16.49], [-8.63, -7.96, 16.99], [-8.63, -2.6, 16.99], [-7.15, -4.96, 17.1], [-10.1, -4.96, 17.1], [-7.23, -10.62, 17.32], [-10.03, -10.62, 17.32], [-11.5, -2.25, 17.43], [-11.5, -7.62, 17.43], [-11.5, -0.65, 17.93], [-8.63, -9.45, 18.51], [-11.5, -4.08, 18.51], [-11.5, -7.51, 19.1], [-11.49, -0.53, 19.58], [-11.49, -5.93, 19.59], [-10.03, -8.3, 19.7], [-7.23, -8.28, 19.71], [-10.1, -3.17, 19.86], [-7.16, -3.2, 19.88], [-8.67, -5.56, 20.12], [-8.6, -0.2, 20.03], [-8.64, -3.94, 20.49], [-11.49, -2.01, 21.09], [-8.65, -7.45, 21.14], [-8.58, -0.11, 21.69], [-8.68, -3.71, 22.13], [-8.67, -9.28, 22.25], [-7.1, -0.87, 22.27], [-10.05, -0.89, 22.28], [-7.33, -6.54, 22.56], [-10.07, -6.68, 22.62], [-11.56, -9.05, 22.64], [-11.59, -3.51, 22.53], [-11.53, -7.5, 23.27], [-8.78, -5.24, 23.57], [-5.64, -0.16, 23.73], [-11.59, -3.45, 24.2], [-11.39, -7.71, 24.89], [-11.32, -1.87, 24.78], [-10.35, -4.53, 24.7], [-7.22, -4.58, 24.72], [-12.89, -7.96, 6.97], [-4.37, -7.95, 6.97], [-5.75, -10.49, 6.88], [-5.75, -5.29, 6.8], [-5.75, -8.8, 7.47], [-14.38, -7.05, 8.07], [-5.75, -1.29, 8.13], [-5.75, -4.95, 8.34], [-5.75, -8.81, 9.15], [-5.76, -3.23, 8.52], [-4.23, -5.63, 9.05], [-13.02, -5.64, 9.05], [-4.34, -0.59, 9.57], [-1.41, -0.59, 9.56], [-2.88, -2.95, 9.6], [-14.38, -8.46, 9.66], [-2.88, -1.38, 10.15], [-5.75, -10.15, 10.74], [-2.88, -4.83, 10.58], [-14.38, -8.26, 11.29], [-2.87, -1.31, 11.8], [-14.38, -6.65, 11.67], [-12.91, -9.02, 11.92], [-15.85, -9.02, 11.92], [-12.98, -3.99, 12.08], [-4.27, -3.98, 12.08], [-5.75, -6.32, 12.23], [-5.75, -0.95, 12.23], [-5.75, -4.74, 12.72], [-2.88, -2.8, 13.3], [-5.75, -8.17, 13.3], [-5.75, -0.87, 13.89], [-5.75, -4.64, 14.38], [-5.75, -10.01, 14.38], [-4.28, -1.64, 14.49], [-1.48, -1.64, 14.49], [-4.35, -7.29, 14.72], [-12.9, -7.29, 14.72], [-14.38, -9.65, 14.83], [-2.88, -4.29, 14.83], [-14.38, -8.06, 15.32], [-5.75, -6.13, 15.91], [-2.88, -0.76, 15.91], [-2.88, -4.19, 16.49], [-14.38, -7.96, 16.99], [-2.88, -2.6, 16.99], [-12.9, -4.96, 17.1], [-4.35, -4.96, 17.1], [-12.98, -10.62, 17.32], [-15.78, -10.62, 17.32], [-5.75, -2.25, 17.43], [-5.75, -7.62, 17.43], [-5.75, -0.65, 17.93], [-14.38, -9.45, 18.51], [-5.75, -4.08, 18.51], [-5.75, -7.51, 19.1], [-5.73, -0.59, 19.59], [-5.75, -5.93, 19.58], [-15.77, -8.27, 19.71], [-12.98, -8.27, 19.72], [-4.33, -3.22, 19.87], [-12.9, -3.18, 19.88], [-14.33, -5.59, 20.1], [-2.82, -0.18, 20.08], [-2.86, -3.97, 20.49], [-5.72, -2.1, 21.11], [-14.37, -7.42, 21.18], [-2.83, -0.12, 21.74], [-2.88, -3.79, 22.13], [-14.4, -9.27, 22.22], [-1.32, -0.81, 22.36], [-4.28, -0.98, 22.32], [-13.05, -6.65, 22.82], [-4.28, -6.52, 22.56], [-5.84, -8.84, 22.93], [-5.75, -3.69, 22.51], [-5.8, -7.19, 23.23], [-2.95, -5.23, 23.68], [-11.35, -0.03, 23.77], [-5.87, -3.64, 24.18], [-5.75, -6.84, 24.83], [-6.12, -2.03, 24.61], [-4.37, -4.25, 24.88], [-13.14, -3.98, 24.8], [-2.37, -3.18, 37.56], [-6.37, -8.27, 38.01], [-2.67, -0.78, 38.01], [-7.4, -9.89, 36.24], [-9.23, -8.33, 36.02], [-11.32, -0.72, 36.02], [-2.36, -3.18, 34.21], [-6.38, -8.41, 34.22], [-2.66, -0.64, 34.22], [-7.4, -9.89, 32.34], [-9.29, -8.3, 32.34], [-11.25, -0.75, 32.35], [-2.4, -3.16, 30.39], [-6.38, -8.39, 30.53], [-2.66, -0.61, 30.44], [-7.42, -9.95, 28.65], [-9.26, -8.3, 28.53], [-11.35, -0.79, 28.76], [-2.9, -3.46, 26.35], [-6.69, -8.9, 26.64], [-2.78, -0.99, 26.21], [-9.56, -0.5, 37.56], [-13.56, -5.58, 38.01], [-15.61, -8.83, 38.01], [-14.59, -7.21, 36.24], [-4.91, -5.65, 36.02], [-12.76, -8.77, 36.02], [-9.55, -0.5, 34.21], [-13.57, -5.72, 34.22], [-15.6, -8.69, 34.22], [-14.59, -7.21, 32.34], [-4.98, -5.62, 32.34], [-12.68, -8.8, 32.35], [-9.48, -0.51, 30.43], [-13.52, -5.69, 30.6], [-15.56, -8.66, 30.41], [-14.55, -7.13, 28.77], [-5.0, -5.7, 28.54], [-12.72, -8.75, 28.5], [-9.67, -0.7, 27.04], [-13.72, -5.91, 26.87], [-15.99, -9.55, 25.84], [-10.99, -8.55, 37.56], [-9.25, -2.9, 38.01], [-11.3, -6.15, 38.01], [-10.27, -4.52, 36.24], [-12.1, -2.97, 36.02], [-8.44, -6.08, 36.02], [-10.99, -8.55, 34.21], [-9.26, -3.04, 34.22], [-11.29, -6.0, 34.22], [-10.27, -4.53, 32.34], [-12.17, -2.94, 32.34], [-8.37, -6.11, 32.35], [-11.03, -8.53, 30.4], [-9.27, -3.06, 30.5], [-11.22, -5.97, 30.53], [-10.32, -4.43, 28.69], [-12.28, -2.93, 28.55], [-8.25, -6.15, 28.34], [-10.84, -8.26, 26.7], [-9.19, -2.97, 26.97], [-11.42, -5.95, 27.11], [-6.68, -5.87, 37.56], [-4.93, -0.22, 38.01], [-6.98, -3.46, 38.01], [-5.96, -1.84, 36.24], [-7.79, -0.28, 36.02], [-4.13, -3.4, 36.02], [-6.68, -5.86, 34.21], [-4.95, -0.36, 34.22], [-6.97, -3.32, 34.22], [-5.96, -1.84, 32.34], [-7.85, -0.25, 32.34], [-4.06, -3.43, 32.35], [-6.72, -5.92, 30.39], [-4.98, -0.34, 30.42], [-6.99, -3.4, 30.6], [-5.97, -1.87, 28.82], [-7.8, -0.23, 28.53], [-4.06, -3.43, 28.45], [-6.4, -6.52, 26.68], [-10.62, -10.64, 26.24], [-7.0, -3.4, 27.32]], "largest_force_eV_per_A": 0.043}, "notes_on_the_results": {"warnings": ["InVO₄'s bare levels, and so the dipole, are those of its partly filled plane, and may be far from a real surface's. So may the line-up, where the crystals hardly bond.", "The joined cell has rearranged, moving an atom of Se in CuSe₂ by 1.3 Å, and another search could end elsewhere."]}, "run_times": ["structure search with the learned potential PET-MAD and D3 (252 atoms): 695 s on 16 vCPUs (AMD EPYC).", "r²SCAN+rVV10 potentials and edges of a bulk crystal in our DFT code (12 atoms): 9 s on 16 vCPUs (AMD EPYC).", "HSE06 band edges of a bulk crystal in our DFT code (12 atoms): 11 s on 16 vCPUs (Intel Xeon).", "r²SCAN+rVV10 relaxation of a slab in our DFT code, 3 runs (84 to 252 atoms): 123 to 1,852 s each on 16 vCPUs (AMD EPYC, Intel Xeon).", "r²SCAN+rVV10 single point of a slab in our DFT code, 2 runs (168 to 252 atoms): 236 to 1,353 s each on 60 vCPUs (AMD EPYC, Intel Xeon).", "r²SCAN+rVV10 single point of a slab in our DFT code (84 atoms): 131 s on 16 vCPUs (AMD EPYC)."]}